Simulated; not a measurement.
{"title": "Ordered monolayers of R–PO(OH)₂ (R = 11-hydroxyundecyl) on bare TiN(100)", "method": "Plane-wave PAW DFT in VASP 6.6.1, at 0 K with no vibrations. rev-vdW-DF2 relaxed the structures, and r²SCAN+rVV10, optB88-vdW and BEEF-vdW are single points on those. The three vdW-DFs use VASP's recommended PAW datasets at 500 eV, and r²SCAN+rVV10 harder ones at 600 eV. The single points have real-space projectors, a dipole correction and on a metal a finer mesh of k-points than the relaxations. Smearing is Gaussian, of 0.15 eV on a metal and otherwise 0.03, and energies are extrapolated to none. At each density, rigid molecules with extended chains were packed from random starts, the learned potential PET-MAD-S with D3 relaxed and varied the best of those, and DFT relaxed the lowest few. The free molecule is the lowest of up to four conformers, with its chain extended. A second search on the potential began from the lowest arrangements of the heads and their protons that it had found with ethyl tails.", "known_errors": "This kind of calculation missed our marks against measured monolayers, each of which was compared at its measured density, or else at the one with the lowest energy per molecule. For 33 layers the change of work function was off by 0.5 to 0.6 eV (69 to 87%, by the functional), mostly too negative, which is about as poor as guessing one value. Only 8 of those were measured from a clean face, and there rev-vdW-DF2 was off by 0.4 eV (56%). The tilts of 22 were off by 23° (109%), mostly too large. The thicknesses of 13 were off by 18%, and the densities of 18 by 19%, both mostly too small. The energies are unchecked. A second, harder search of 55 random layers found a packing over 0.1 eV lower for 3 of them, by up to 0.3 eV (16%). It moved their changes of work function, which depend strongly on the packing, by about 0.14 eV (12%) on average, and by up to 1.6 eV. Finer k-points moved 16 layers' energies by at most 0.02 eV (0.3% on average). The layer is a perfect crystal with at most three molecules in its cell, on a flat face. So small a cell can space the heads unevenly, which overstates a layer's crowding. A real layer has disordered chains, domains and pinholes, and may rebuild the face, as thiolates do on Cu, Ag and Au by binding adatoms. The search started from the stated form of the head, with acidic protons free to move, so another form may be lower. No barrier to forming the layer, or to its falling apart, was calculated. The energies leave out the entropy that a gas loses on binding, and any solvent, so they don't by themselves say which density forms. ", "face": {"name": "bare TiN(100)", "made": "The slab was cut from the bulk crystal, with 4 atomic layers. The lowest 2 are held at the bulk's places. It keeps the lattice constants of r²SCAN+rVV10, and was relaxed again in each layer's own cell."}, "molecule": {"formula": "C₁₁H₂₅O₄P", "smiles": "OP(=O)(O)CCCCCCCCCCCO", "R": "11-hydroxyundecyl"}, "equation": "R–PO(OH)₂ → RPO₃H* + ½ H₂", "notation": "* marks what is on the face, and a negative energy is downhill from the clean face and the gas. A tilt is from the face's normal, and the thickness runs from the clean face's highest atom to each molecule's highest, both other than H, and is averaged over the cell's molecules. The change of work function is that of the vacuum level over the face, against that under the slab.", "layers": [{"molecules_per_nm²": 4.48, "area_per_molecule_Å²": 22.3, "molecules_in_the_cell": 2, "k_points": "6×6", "energy_of_the_equation_per_molecule_eV": {"rev-vdW-DF2": -4.02, "r²SCAN+rVV10": -4.4, "optB88-vdW": -4.63, "BEEF-vdW": -3.37}, "energy_per_area_in_rev-vdW-DF2_eV_per_nm²": -18.0, "change_of_work_function_eV": {"rev-vdW-DF2": 0.87, "r²SCAN+rVV10": 1.02, "optB88-vdW": 0.93, "BEEF-vdW": 1.01}, "work_function_of_the_clean_slab_eV": {"rev-vdW-DF2": 3.19, "r²SCAN+rVV10": 2.78, "optB88-vdW": 3.18, "BEEF-vdW": 3.14}, "tilt_of_each_tail_degrees": [39, 39], "thickness_Å": 15.0, "gauche_bonds_within_the_cell's_tails": 0, "each_molecule's_bonds_to_the_face_Å": ["O–Ti 2.05, O–Ti 2.10", "O–Ti 2.02, O–Ti 2.11"], "packings_relaxed_with_the_potential": 236, "DFT's_other_packings_above_it_eV_per_molecule": [0.11, 0.17]}, {"molecules_per_nm²": 3.74, "area_per_molecule_Å²": 26.8, "molecules_in_the_cell": 1, "k_points": "7×10", "energy_of_the_equation_per_molecule_eV": {"rev-vdW-DF2": -3.98, "r²SCAN+rVV10": -4.36, "optB88-vdW": -4.58, "BEEF-vdW": -3.35}, "energy_per_area_in_rev-vdW-DF2_eV_per_nm²": -14.9, "change_of_work_function_eV": {"rev-vdW-DF2": 1.04, "r²SCAN+rVV10": 1.18, "optB88-vdW": 1.09, "BEEF-vdW": 1.17}, "work_function_of_the_clean_slab_eV": {"rev-vdW-DF2": 3.2, "r²SCAN+rVV10": 2.8, "optB88-vdW": 3.2, "BEEF-vdW": 3.15}, "tilt_of_each_tail_degrees": [50], "thickness_Å": 12.6, "gauche_bonds_within_the_cell's_tails": 0, "each_molecule's_bonds_to_the_face_Å": ["O–Ti 2.06, O–Ti 2.08"], "packings_relaxed_with_the_potential": 240, "DFT's_other_packings_above_it_eV_per_molecule": [0.01, 0.06]}, {"molecules_per_nm²": 3.2, "area_per_molecule_Å²": 31.2, "molecules_in_the_cell": 2, "k_points": "5×6", "energy_of_the_equation_per_molecule_eV": {"rev-vdW-DF2": -3.89, "r²SCAN+rVV10": -4.25, "optB88-vdW": -4.46, "BEEF-vdW": -3.34}, "energy_per_area_in_rev-vdW-DF2_eV_per_nm²": -12.4, "change_of_work_function_eV": {"rev-vdW-DF2": 0.95, "r²SCAN+rVV10": 1.08, "optB88-vdW": 0.99, "BEEF-vdW": 1.06}, "work_function_of_the_clean_slab_eV": {"rev-vdW-DF2": 3.18, "r²SCAN+rVV10": 2.79, "optB88-vdW": 3.19, "BEEF-vdW": 3.14}, "tilt_of_each_tail_degrees": [56, 57], "thickness_Å": 11.7, "gauche_bonds_within_the_cell's_tails": 0, "each_molecule's_bonds_to_the_face_Å": ["O–Ti 2.04, O–Ti 2.14", "O–Ti 2.03, O–Ti 2.14"], "packings_relaxed_with_the_potential": 240, "DFT's_other_packings_above_it_eV_per_molecule": [0.03, 0.07, 0.35]}], "between_the_densities": {"molecules_per_nm²_with_the_lowest_energy_per_molecule": {"rev-vdW-DF2": 4.48, "r²SCAN+rVV10": 4.48, "optB88-vdW": 4.48, "BEEF-vdW": 4.48}, "one_density_is_within_0.05_eV_of_the_lowest_in_every_method": true, "energy_of_each_added_molecule_eV": {"from 3.20 to 3.74 per nm²": {"rev-vdW-DF2": -4.6, "r²SCAN+rVV10": -5.0, "optB88-vdW": -5.3, "BEEF-vdW": -3.4}, "from 3.74 to 4.48 per nm²": {"rev-vdW-DF2": -4.2, "r²SCAN+rVV10": -4.6, "optB88-vdW": -4.9, "BEEF-vdW": -3.5}}, "note": "An added molecule's energy is a small difference between two layers, which magnifies their errors several times."}, "structure_of_one_layer": {"molecules_per_nm²": 4.48, "cell_Å": [[5.799, 3.314, 0.0], [-3.314, 5.799, 0.0], [0.0, 0.0, 42.0]], "atoms_Å": ["Ti -0.41 2.07 1.00 held", "N 1.66 2.49 1.00 held", "Ti 1.66 2.49 3.11 held", "N 3.73 2.90 3.11 held", "Ti 3.73 2.93 5.22", "N -0.00 -0.00 5.26", "Ti -0.01 -0.00 7.39", "N 2.89 7.02 7.30", "Ti 1.24 4.56 1.00 held", "N 3.31 4.97 1.00 held", "Ti 3.31 4.97 3.11 held", "N -0.41 2.07 3.11 held", "Ti -0.42 2.07 5.24", "N 1.66 2.48 5.26", "Ti 1.66 2.50 7.37", "N -1.24 6.23 7.34", "Ti 2.90 7.04 1.00 held", "N -0.83 4.14 1.00 held", "Ti -0.83 4.14 3.11 held", "N 1.24 4.56 3.11 held", "Ti 1.24 4.53 5.23", "N 3.31 4.97 5.26", "Ti 3.33 4.97 7.39", "N 3.74 2.89 7.30", "Ti -1.24 6.21 1.00 held", "N 0.83 6.63 1.00 held", "Ti 0.83 6.63 3.11 held", "N 2.90 7.04 3.11 held", "Ti 2.93 7.04 5.22", "N -0.82 4.15 5.26", "Ti -0.84 4.14 7.38", "N -0.41 2.07 7.35", "Ti 3.73 2.90 1.00 held", "N 0.00 0.00 1.00 held", "Ti 0.00 0.00 3.11 held", "N -1.24 6.21 3.11 held", "Ti -1.27 6.22 5.24", "N 0.83 6.63 5.24", "Ti 0.83 6.62 7.22", "N 1.23 4.57 7.33", "O 2.31 -1.52 9.47", "P 1.24 -0.72 10.25", "O 0.03 -0.30 9.42", "O 1.94 0.55 10.87", "C 0.73 -1.64 11.70", "C 1.86 -2.25 12.54", "C 1.29 -2.87 13.82", "C 2.27 -3.72 14.62", "C 1.62 -4.37 15.84", "C 2.54 -5.30 16.62", "C 1.86 -5.97 17.82", "C 2.78 -6.94 18.56", "C 2.15 -7.59 19.80", "C 3.11 -8.57 20.48", "C 2.53 -9.23 21.71", "O 3.47 -10.24 22.17", "H 1.89 1.39 10.27", "H 0.03 -2.43 11.36", "H 0.14 -0.93 12.31", "H 2.61 -1.48 12.80", "H 2.39 -3.01 11.94", "H 0.89 -2.06 14.46", "H 0.41 -3.49 13.55", "H 3.13 -3.10 14.93", "H 2.69 -4.51 13.96", "H 1.24 -3.58 16.51", "H 0.72 -4.93 15.51", "H 2.93 -6.09 15.94", "H 3.43 -4.74 16.97", "H 1.49 -5.20 18.51", "H 0.96 -6.52 17.47", "H 3.12 -7.73 17.87", "H 3.70 -6.40 18.87", "H 1.85 -6.80 20.52", "H 1.22 -8.12 19.50", "H 4.04 -8.04 20.76", "H 3.40 -9.35 19.76", "H 1.56 -9.71 21.46", "H 2.36 -8.48 22.50", "H 3.08 -10.67 22.95", "O 3.26 4.84 9.41", "P 2.39 3.90 10.25", "O 1.86 2.67 9.46", "O 1.16 4.68 10.85", "C 3.34 3.30 11.65", "C 2.53 2.73 12.84", "C 3.39 1.74 13.63", "C 2.68 1.06 14.79", "C 3.61 0.09 15.54", "C 2.97 -0.58 16.75", "C 3.92 -1.51 17.51", "C 3.25 -2.14 18.73", "C 4.12 -3.10 19.54", "C 3.31 -3.67 20.71", "C 4.00 -4.74 21.55", "O 3.13 -5.24 22.57", "H 0.32 4.53 10.30", "H 4.02 4.10 11.96", "H 3.97 2.51 11.21", "H 1.62 2.22 12.48", "H 2.19 3.56 13.48", "H 3.75 0.96 12.93", "H 4.29 2.26 14.01", "H 1.79 0.51 14.42", "H 2.29 1.82 15.50", "H 3.97 -0.68 14.83", "H 4.51 0.64 15.86", "H 2.59 0.20 17.44", "H 2.08 -1.15 16.43", "H 4.28 -2.31 16.83", "H 4.82 -0.95 17.82", "H 2.89 -1.33 19.39", "H 2.34 -2.68 18.40", "H 4.47 -3.92 18.89", "H 5.02 -2.58 19.92", "H 2.38 -4.11 20.31", "H 3.00 -2.85 21.38", "H 4.90 -4.33 22.04", "H 4.33 -5.57 20.90", "H 2.22 -4.92 22.38"]}, "run_times": ["rev-vdW-DF2 relaxation of a molecule in VASP, with the learned potential PET-MAD-S choosing the steps, 4 runs (41 atoms): 391 to 635 s each on 32 vCPUs (AMD EPYC).", "single points of a molecule in VASP, in rev-vdW-DF2, optB88-vdW, BEEF-vdW (41 atoms): 490 s on 32 vCPUs (AMD EPYC).", "single points of a molecule in VASP, in r²SCAN+rVV10 (41 atoms): 431 s on 32 vCPUs (AMD EPYC).", "rev-vdW-DF2 relaxation of a molecule in VASP, with the learned potential PET-MAD-S choosing the steps (2 atoms): 160 s on 8 vCPUs (AMD EPYC).", "single points of a molecule in VASP, in rev-vdW-DF2, optB88-vdW, BEEF-vdW (2 atoms): 206 s on 8 vCPUs (AMD EPYC).", "single points of a molecule in VASP, in r²SCAN+rVV10 (2 atoms): 183 s on 8 vCPUs (AMD EPYC).", "search over packings with the learned potential PET-MAD-S and D3, 12 runs (64 to 136 atoms): 311 to 1,453 s each on 32 vCPUs (AMD EPYC, Intel Xeon).", "rev-vdW-DF2 relaxation in VASP, with the learned potential PET-MAD-S choosing the steps, 15 runs (56 to 136 atoms): 1,483 to 15,141 s each on 32 vCPUs (AMD EPYC, Intel Xeon).", "rev-vdW-DF2 relaxation in VASP, with the learned potential PET-MAD-S choosing the steps, 5 runs (24 to 40 atoms): 1,308 to 7,498 s each on 16 vCPUs (AMD EPYC, Intel Xeon).", "single points in VASP, in rev-vdW-DF2, optB88-vdW, BEEF-vdW, 5 runs (56 to 136 atoms): 1,749 to 6,043 s each on 32 vCPUs (AMD EPYC, Intel Xeon).", "single points in VASP, in rev-vdW-DF2, optB88-vdW, BEEF-vdW, 3 runs (24 to 40 atoms): 1,987 to 7,409 s each on 16 vCPUs (AMD EPYC).", "single points in VASP, in r²SCAN+rVV10, 6 runs (24 to 136 atoms): 3,061 to 11,767 s each on 32 vCPUs (AMD EPYC, Intel Xeon).", "single points in VASP, in rev-vdW-DF2, with spin, 3 runs (64 to 136 atoms): 1,026 to 4,180 s each on 32 vCPUs (AMD EPYC).", "search over packings with the learned potential PET-MAD-S and D3, 6 runs (36 to 64 atoms): 160 to 565 s each on 16 vCPUs (AMD EPYC, Intel Xeon)."]}